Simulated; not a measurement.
{"series": "Solutes and the host's own atoms diffusing along the coincidence interface of Rh(111) with N-terminated wurtzite AlN(000-1)", "what_changes": "the moving element", "about": "These values are gathered from the members' own records, and the series may have further members that aren't given here. A pair of members is compared in the methods that have both. The methods disagree on it if two put it in opposite orders, each by more than any stated margin, and it's otherwise too close to tell if one is within that margin. Signs are counted likewise. A percentage is null where the mean size is within the margin. Agreement between methods doesn't show that they're right.", "quantities": [{"quantity": "activation energy in the easiest direction, in eV", "methods_and_checks": ["r²SCAN forms and saddles in the DFT code, from a learned potential's search, with the other methods as single points on those structures, scaled to their own lattices. They're at 0 K, with one defect in a small periodic cell. Each activation energy counts from the lowest state in its own cell, so an interface that binds the mover can have a higher one than the crystal and still carry more. H, B, C, N and O were made to travel only as interstitials. Guests weren't tried inside the liner or cap. This sort missed its lab check, of activation energies along wires' interfaces. Differences between liners or caps were off by 0.39 eV, or 128% of their measured size. Real liners and caps are often amorphous, and ours are crystals."], "members": [{"member": "H", "note": "In PBEsol, no value that counts from the lowest state at the interface is given. Another form or spin state lies over 0.05 eV below r²SCAN's lowest there, in that method.", "r²SCAN": 0.32, "RPBE": 0.37}, {"member": "B", "r²SCAN": 1.55, "PBEsol": 1.32, "RPBE": 1.47}, {"member": "C", "r²SCAN": 1.3, "PBEsol": 1.4, "RPBE": 1.31}, {"member": "N", "r²SCAN": 1.18, "PBEsol": 1.15, "RPBE": 1.15}, {"member": "O", "note": "For O as an interstitial, at the interface: the host can rebuild around it into a structure that is 2.04 eV lower in r²SCAN, at the relaxations' settings. That was set aside, so its forms here are only metastable, and a route through rebuilt ones might have a lower top.", "r²SCAN": 1.73, "PBEsol": 1.77, "RPBE": 1.78}, {"member": "F", "note": "For F in place of Rh, with one Rh vacancy, at the interface: in this narrow cell it can travel through its periodic image, by a closed row of displaced atoms or by leaving a part of itself behind, which is no lone defect's route. Such forms, and the hops whose proposed paths do so, were set aside. ", "r²SCAN": 1.65, "PBEsol": 1.92, "RPBE": 1.59}, {"member": "P", "r²SCAN": 1.95, "PBEsol": 1.83, "RPBE": 1.79}, {"member": "S", "note": "For S in place of Rh, with one Rh vacancy, at the interface: in this narrow cell it can travel through its periodic image, by a closed row of displaced atoms or by leaving a part of itself behind, which is no lone defect's route. Such forms, and the hops whose proposed paths do so, were set aside. ", "r²SCAN": 1.92, "PBEsol": 2.35, "RPBE": 1.69}, {"member": "Cl", "note": "For Cl in place of Rh, with one Rh vacancy, at the interface: in this narrow cell it can travel through its periodic image, by a closed row of displaced atoms or by leaving a part of itself behind, which is no lone defect's route. Such forms, and the hops whose proposed paths do so, were set aside. ", "r²SCAN": 2.0, "PBEsol": 2.55, "RPBE": 1.91}, {"member": "Rh's own atoms", "note": "For the Rh vacancy, at the interface: at its highest point in either direction the two sides have sheared by 0.4 Å, which one defect couldn't do to a wide interface, so that barrier may depend on the cell's width. For the Rh interstitial, at the interface: in this narrow cell its displaced atoms can form a row that closes on its own image, which is no lone defect. Such forms were set aside, with the hops whose proposed paths pass them, though one such form lies 0.23 eV lower in r²SCAN, at the relaxations' settings. ", "r²SCAN": 2.07, "PBEsol": 2.36, "RPBE": 1.85}], "agreement": {"margin": 0.05, "all methods": {"on_each_member's_sign": {"agree": 10, "disagree": 0}, "on_each_pair's_order": {"agree": 36, "disagree": 6, "too_close_to_tell": 3}}, "RPBE against r²SCAN": {"on_each_member's_sign": {"agree": 10, "disagree": 0}, "on_each_pair's_order": {"agree": 40, "disagree": 2, "too_close_to_tell": 3}, "mean_difference": -0.076, "mean_absolute_difference_as_percent_of_the_mean_size": 6.3, "mean_absolute_difference_in_changes_between_members_as_percent_of_their_mean_size": 21.1}, "PBEsol against r²SCAN": {"on_each_member's_sign": {"agree": 9, "disagree": 0}, "on_each_pair's_order": {"agree": 29, "disagree": 4, "too_close_to_tell": 3}, "mean_difference": 0.144, "mean_absolute_difference_as_percent_of_the_mean_size": 13.4, "mean_absolute_difference_in_changes_between_members_as_percent_of_their_mean_size": 83.8}}}, {"quantity": "segregation energy of the lowest state, in eV (negative where it's bound)", "methods_and_checks": ["r²SCAN forms and saddles in the DFT code, from a learned potential's search, with the other methods as single points on those structures, scaled to their own lattices. They're at 0 K, with one defect in a small periodic cell. Each activation energy counts from the lowest state in its own cell, so an interface that binds the mover can have a higher one than the crystal and still carry more. H, B, C, N and O were made to travel only as interstitials. Guests weren't tried inside the liner or cap. This sort missed its lab check, of activation energies along wires' interfaces. Differences between liners or caps were off by 0.39 eV, or 128% of their measured size. Real liners and caps are often amorphous, and ours are crystals."], "members": [{"member": "H", "note": "In PBEsol, no value that counts from the lowest state at the interface is given. Another form or spin state lies over 0.05 eV below r²SCAN's lowest there, in that method.", "r²SCAN": -0.09, "RPBE": -0.13}, {"member": "B", "r²SCAN": -0.4, "PBEsol": -0.25, "RPBE": -0.35}, {"member": "C", "r²SCAN": -0.43, "PBEsol": -0.28, "RPBE": -0.4}, {"member": "N", "r²SCAN": -0.63, "PBEsol": -0.3, "RPBE": -0.6}, {"member": "O", "note": "For O as an interstitial, at the interface: the host can rebuild around it into a structure that is 2.04 eV lower in r²SCAN, at the relaxations' settings. That was set aside, so its forms here are only metastable, and a route through rebuilt ones might have a lower top.", "r²SCAN": -1.32, "PBEsol": -1.37, "RPBE": -1.38}, {"member": "F", "note": "For F in place of Rh, with one Rh vacancy, at the interface: in this narrow cell it can travel through its periodic image, by a closed row of displaced atoms or by leaving a part of itself behind, which is no lone defect's route. Such forms, and the hops whose proposed paths do so, were set aside. ", "r²SCAN": -2.02, "PBEsol": -1.87, "RPBE": -2.03}, {"member": "P", "r²SCAN": -1.67, "PBEsol": -1.37, "RPBE": -1.64}, {"member": "S", "note": "For S in place of Rh, with one Rh vacancy, at the interface: in this narrow cell it can travel through its periodic image, by a closed row of displaced atoms or by leaving a part of itself behind, which is no lone defect's route. Such forms, and the hops whose proposed paths do so, were set aside. ", "r²SCAN": -1.76, "PBEsol": -1.64, "RPBE": -1.66}, {"member": "Cl", "note": "For Cl in place of Rh, with one Rh vacancy, at the interface: in this narrow cell it can travel through its periodic image, by a closed row of displaced atoms or by leaving a part of itself behind, which is no lone defect's route. Such forms, and the hops whose proposed paths do so, were set aside. ", "r²SCAN": -1.68, "PBEsol": -1.6, "RPBE": -1.66}], "agreement": {"margin": 0.05, "all methods": {"on_each_member's_sign": {"agree": 9, "disagree": 0}, "on_each_pair's_order": {"agree": 29, "disagree": 0, "too_close_to_tell": 7}}, "RPBE against r²SCAN": {"on_each_member's_sign": {"agree": 9, "disagree": 0}, "on_each_pair's_order": {"agree": 32, "disagree": 0, "too_close_to_tell": 4}, "mean_difference": 0.0167, "mean_absolute_difference_as_percent_of_the_mean_size": 3.7, "mean_absolute_difference_in_changes_between_members_as_percent_of_their_mean_size": 6.5}, "PBEsol against r²SCAN": {"on_each_member's_sign": {"agree": 8, "disagree": 0}, "on_each_pair's_order": {"agree": 22, "disagree": 0, "too_close_to_tell": 6}, "mean_difference": 0.154, "mean_absolute_difference_as_percent_of_the_mean_size": 13.4, "mean_absolute_difference_in_changes_between_members_as_percent_of_their_mean_size": 17.9}}}, {"quantity": "activation energy in the easiest direction less the perfect crystal's, in eV", "methods_and_checks": ["r²SCAN forms and saddles in the DFT code, from a learned potential's search, with the other methods as single points on those structures, scaled to their own lattices. They're at 0 K, with one defect in a small periodic cell. Each activation energy counts from the lowest state in its own cell, so an interface that binds the mover can have a higher one than the crystal and still carry more. H, B, C, N and O were made to travel only as interstitials. Guests weren't tried inside the liner or cap. This sort missed its lab check, of activation energies along wires' interfaces. Differences between liners or caps were off by 0.39 eV, or 128% of their measured size. Real liners and caps are often amorphous, and ours are crystals."], "members": [{"member": "H", "note": "In PBEsol, no value that counts from the lowest state at the interface is given. Another form or spin state lies over 0.05 eV below r²SCAN's lowest there, in that method.", "r²SCAN": -0.06, "RPBE": 0.0}, {"member": "B", "r²SCAN": -0.62, "PBEsol": -0.99, "RPBE": -0.58}, {"member": "C", "r²SCAN": -0.31, "PBEsol": -0.42, "RPBE": -0.23}, {"member": "N", "r²SCAN": -0.06, "PBEsol": -0.24, "RPBE": 0.02}, {"member": "O", "note": "For O as an interstitial, at the interface: the host can rebuild around it into a structure that is 2.04 eV lower in r²SCAN, at the relaxations' settings. That was set aside, so its forms here are only metastable, and a route through rebuilt ones might have a lower top.", "r²SCAN": 0.21, "PBEsol": 0.28, "RPBE": 0.45}, {"member": "F", "note": "For F in place of Rh, with one Rh vacancy, at the interface: in this narrow cell it can travel through its periodic image, by a closed row of displaced atoms or by leaving a part of itself behind, which is no lone defect's route. Such forms, and the hops whose proposed paths do so, were set aside. ", "r²SCAN": -0.81, "PBEsol": -0.55, "RPBE": -0.73}, {"member": "P", "r²SCAN": -0.12, "PBEsol": -0.68, "RPBE": -0.11}, {"member": "S", "note": "For S in place of Rh, with one Rh vacancy, at the interface: in this narrow cell it can travel through its periodic image, by a closed row of displaced atoms or by leaving a part of itself behind, which is no lone defect's route. Such forms, and the hops whose proposed paths do so, were set aside. ", "r²SCAN": -0.25, "PBEsol": -0.15, "RPBE": -0.39}, {"member": "Cl", "note": "For Cl in place of Rh, with one Rh vacancy, at the interface: in this narrow cell it can travel through its periodic image, by a closed row of displaced atoms or by leaving a part of itself behind, which is no lone defect's route. Such forms, and the hops whose proposed paths do so, were set aside. ", "r²SCAN": -0.73, "PBEsol": -0.63, "RPBE": -0.69}, {"member": "Rh's own atoms", "note": "For the Rh vacancy, at the interface: at its highest point in either direction the two sides have sheared by 0.4 Å, which one defect couldn't do to a wide interface, so that barrier may depend on the cell's width. For the Rh interstitial, at the interface: in this narrow cell its displaced atoms can form a row that closes on its own image, which is no lone defect. Such forms were set aside, with the hops whose proposed paths pass them, though one such form lies 0.23 eV lower in r²SCAN, at the relaxations' settings. ", "r²SCAN": -1.63, "PBEsol": -1.72, "RPBE": -1.58}], "agreement": {"margin": 0.05, "all methods": {"on_each_member's_sign": {"agree": 8, "disagree": 0, "too_close_to_tell": 2}, "on_each_pair's_order": {"agree": 35, "disagree": 8, "too_close_to_tell": 2}}, "RPBE against r²SCAN": {"on_each_member's_sign": {"agree": 8, "disagree": 0, "too_close_to_tell": 2}, "on_each_pair's_order": {"agree": 42, "disagree": 1, "too_close_to_tell": 2}, "mean_difference": 0.054, "mean_absolute_difference_as_percent_of_the_mean_size": 17.1, "mean_absolute_difference_in_changes_between_members_as_percent_of_their_mean_size": 15.9}, "PBEsol against r²SCAN": {"on_each_member's_sign": {"agree": 9, "disagree": 0}, "on_each_pair's_order": {"agree": 28, "disagree": 7, "too_close_to_tell": 1}, "mean_difference": -0.0867, "mean_absolute_difference_as_percent_of_the_mean_size": 38.8, "mean_absolute_difference_in_changes_between_members_as_percent_of_their_mean_size": 48.5}}}, {"quantity": "activation energy of that mover's dilute flux in the easiest direction less the perfect crystal's, in eV (with the segregation energy counted)", "methods_and_checks": ["r²SCAN forms and saddles in the DFT code, from a learned potential's search, with the other methods as single points on those structures, scaled to their own lattices. They're at 0 K, with one defect in a small periodic cell. Each activation energy counts from the lowest state in its own cell, so an interface that binds the mover can have a higher one than the crystal and still carry more. H, B, C, N and O were made to travel only as interstitials. Guests weren't tried inside the liner or cap. This sort missed its lab check, of activation energies along wires' interfaces. Differences between liners or caps were off by 0.39 eV, or 128% of their measured size. Real liners and caps are often amorphous, and ours are crystals."], "members": [{"member": "H", "note": "In PBEsol, no value that counts from the lowest state at the interface is given. Another form or spin state lies over 0.05 eV below r²SCAN's lowest there, in that method.", "r²SCAN": -0.15, "RPBE": -0.13}, {"member": "B", "r²SCAN": -1.02, "PBEsol": -1.24, "RPBE": -0.93}, {"member": "C", "r²SCAN": -0.74, "PBEsol": -0.69, "RPBE": -0.64}, {"member": "N", "r²SCAN": -0.69, "PBEsol": -0.54, "RPBE": -0.59}, {"member": "O", "note": "For O as an interstitial, at the interface: the host can rebuild around it into a structure that is 2.04 eV lower in r²SCAN, at the relaxations' settings. That was set aside, so its forms here are only metastable, and a route through rebuilt ones might have a lower top.", "r²SCAN": -1.11, "PBEsol": -1.09, "RPBE": -0.93}, {"member": "F", "note": "For F in place of Rh, with one Rh vacancy, at the interface: in this narrow cell it can travel through its periodic image, by a closed row of displaced atoms or by leaving a part of itself behind, which is no lone defect's route. Such forms, and the hops whose proposed paths do so, were set aside. ", "r²SCAN": -2.83, "PBEsol": -2.42, "RPBE": -2.76}, {"member": "P", "r²SCAN": -1.79, "PBEsol": -2.05, "RPBE": -1.76}, {"member": "S", "note": "For S in place of Rh, with one Rh vacancy, at the interface: in this narrow cell it can travel through its periodic image, by a closed row of displaced atoms or by leaving a part of itself behind, which is no lone defect's route. Such forms, and the hops whose proposed paths do so, were set aside. ", "r²SCAN": -2.02, "PBEsol": -1.79, "RPBE": -2.05}, {"member": "Cl", "note": "For Cl in place of Rh, with one Rh vacancy, at the interface: in this narrow cell it can travel through its periodic image, by a closed row of displaced atoms or by leaving a part of itself behind, which is no lone defect's route. Such forms, and the hops whose proposed paths do so, were set aside. ", "r²SCAN": -2.41, "PBEsol": -2.23, "RPBE": -2.35}], "agreement": {"margin": 0.05, "all methods": {"on_each_member's_sign": {"agree": 9, "disagree": 0}, "on_each_pair's_order": {"agree": 33, "disagree": 2, "too_close_to_tell": 1}}, "RPBE against r²SCAN": {"on_each_member's_sign": {"agree": 9, "disagree": 0}, "on_each_pair's_order": {"agree": 34, "disagree": 0, "too_close_to_tell": 2}, "mean_difference": 0.0689, "mean_absolute_difference_as_percent_of_the_mean_size": 5.3, "mean_absolute_difference_in_changes_between_members_as_percent_of_their_mean_size": 6.5}, "PBEsol against r²SCAN": {"on_each_member's_sign": {"agree": 8, "disagree": 0}, "on_each_pair's_order": {"agree": 25, "disagree": 2, "too_close_to_tell": 1}, "mean_difference": 0.07, "mean_absolute_difference_as_percent_of_the_mean_size": 12.1, "mean_absolute_difference_in_changes_between_members_as_percent_of_their_mean_size": 27.8}}}]}